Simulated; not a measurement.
{"subject": "Segregation of Zn to the Σ3 (112)[1-10] symmetric tilt boundary of Ir (fcc)", "series": ["Guests at the Σ3 (112)[1-10] symmetric tilt boundary of Ir (fcc), in which the guest changes", "Zn at the grain boundaries of Ir (fcc), in which the boundary changes", "Zn at the Σ3 (112)[1-10] symmetric tilt boundary of fcc metals, in which the host changes"], "method": "Plane-wave PAW r²SCAN, at a cutoff of 570 eV, with no spin–orbit coupling, zero-point energy or entropy. The periodic cell has 128 sites and one guest for every 0.72 nm² of the boundary, 8.6 Å from its images. Its size is fixed, and its second boundary, whose atoms are held, is 12.8 Å away. The learned potential PET-MAD proposed forms at the boundary from 20 starts. r²SCAN relaxed 5 of those forms, mostly the likeliest to be lowest. The perfect crystal, in a cell of 108 sites, was searched likewise. The starts had the guest both on sites and in holes, and an atom that it replaces goes to the perfect crystal. A guest beside a vacancy wasn't tried, and a large one may lie lower there. Relaxations ran to 0.015 eV/Å, looser than the program's default, on 5 k-points with a Gaussian smearing of 0.25 eV. Each energy is a single point on 31 k-points, at a smearing of 0.15 eV, with a search for lower electronic states, extrapolated to no smearing. In those the program solves a few k-points and interpolates to the rest, which isn't its default, and the search's trials take a coarser mesh. The other cells' meshes are about as dense. The other methods are such single points on r²SCAN's lowest structures, scaled to their own volume of Ir: PBEsol (330 eV, lengths × 0.9959) and RPBE (330 eV, lengths × 1.011). Neighbours are an element's atoms up to 1.25 times as far as its nearest. A segregation energy is a form's energy less that of the guest's lowest form in the perfect crystal, so a negative one means that the boundary binds it. Whether the guest would dissolve or precipitate isn't tested.", "known_errors": "In our tests on 14 cases in metals, twice the area moved the lowest segregation energy by 0.04 eV on average (6% of the mean size, and at most 0.20 eV), and the change in the work of separation by 0.05 eV on average (5% of the mean size, and at most 0.39 eV). Harder searches on other potentials found a form over 0.05 eV lower, in the bulk or at the boundary, in none of 40 random cases, and on the faces in 1 of 40.", "lab_check": "This sort missed its lab check, of segregation energies in metals. Differences between guests' enthalpies in one metal were off by 0.43 eV, or 139% of their measured size. The median of three of our higher-energy boundaries stood for a polycrystal. Ours is the lowest site's energy at 0 K, while a measurement is made hot, and averages over many sites.", "clean_boundary": {"method": "r²SCAN", "crystal": "fcc", "sigma": 3, "disorientation_deg": 60.0, "energy_J_m2": 0.97, "excess_volume_A": 0.23, "work_of_separation_J_m2": 4.98, "roomiest_hole_radius_A": 2.07, "roomiest_hole_radius_in_the_bulk_A": 1.92, "repeat_in_coincidence_cells": 1, "found_by": "A search of 2,336 trials on interatomic potentials, ranked by the learned PET-MAD, varied the grains' slide, the boundary's number of atoms and its repeat, at the crystal's composition. r²SCAN relaxed the lowest candidates, and this is the lowest of those that ended soundly, or the simplest that ties with it."}, "in_the_perfect_crystal": [{"form": "in place of Ir", "r²SCAN": {"site_without_the_guest": {"neighbours": "12 Ir at a mean 2.72 Å", "Voronoi_volume_A3": 14.2}, "guest_to_neighbours_A": {"Ir": [2.72, 2.72, 2.72, 2.72, 2.72, 2.72, 2.72, 2.72, 2.72, 2.72, 2.72, 2.72]}, "guest_Voronoi_volume_A3": 14.3, "largest_move_of_the_host_A": 0.02, "guest_Bader_charge_e": 0.7}}], "at_the_boundary": [{"form": "in place of Ir, 3.7 Å from the plane", "such_places_per_nm2": 11.05, "r²SCAN": {"site_without_the_guest": {"neighbours": "12 Ir at a mean 2.72 Å", "Voronoi_volume_A3": 14.2}, "guest_to_neighbours_A": {"Ir": [2.68, 2.68, 2.69, 2.69, 2.69, 2.7, 2.7, 2.75, 2.75, 2.75, 2.76, 2.82]}, "guest_Voronoi_volume_A3": 14.3, "largest_move_of_the_host_A": 0.03, "guest_Bader_charge_e": 0.69, "segregation_energy_eV": -0.16}}, {"form": "in place of Ir, 0.5 Å from the plane", "such_places_per_nm2": 11.05, "r²SCAN": {"site_without_the_guest": {"neighbours": "10 Ir at a mean 2.69 Å", "Voronoi_volume_A3": 15.2}, "guest_to_neighbours_A": {"Ir": [2.6, 2.6, 2.69, 2.69, 2.7, 2.7, 2.74, 2.74, 2.77, 2.82]}, "guest_Voronoi_volume_A3": 15.6, "largest_move_of_the_host_A": 0.08, "guest_Bader_charge_e": 0.65, "segregation_energy_eV": -0.1}}, {"form": "in place of Ir, 2.0 Å from the plane (the roomiest site)", "such_places_per_nm2": 11.05, "r²SCAN": {"site_without_the_guest": {"neighbours": "11 Ir at a mean 2.73 Å", "Voronoi_volume_A3": 15.3}, "guest_to_neighbours_A": {"Ir": [2.65, 2.71, 2.71, 2.72, 2.72, 2.74, 2.74, 2.75, 2.83, 2.83, 2.89]}, "guest_Voronoi_volume_A3": 15.7, "largest_move_of_the_host_A": 0.06, "guest_Bader_charge_e": 0.66, "segregation_energy_eV": -0.09}}, {"form": "in place of Ir, 1.4 Å from the plane", "such_places_per_nm2": 11.05, "r²SCAN": {"site_without_the_guest": {"neighbours": "11 Ir at a mean 2.68 Å", "Voronoi_volume_A3": 14.3}, "guest_to_neighbours_A": {"Ir": [2.61, 2.61, 2.66, 2.66, 2.69, 2.7, 2.7, 2.72, 2.72, 2.76, 2.76]}, "guest_Voronoi_volume_A3": 14.4, "largest_move_of_the_host_A": 0.04, "guest_Bader_charge_e": 0.64, "segregation_energy_eV": -0.07}}, {"form": "in place of Ir, 2.8 Å from the plane (the tightest site)", "such_places_per_nm2": 11.05, "r²SCAN": {"site_without_the_guest": {"neighbours": "12 Ir at a mean 2.71 Å", "Voronoi_volume_A3": 14.1}, "guest_to_neighbours_A": {"Ir": [2.66, 2.68, 2.7, 2.7, 2.7, 2.71, 2.74, 2.74, 2.74, 2.74, 2.75, 2.75]}, "guest_Voronoi_volume_A3": 14.1, "largest_move_of_the_host_A": 0.03, "guest_Bader_charge_e": 0.69, "segregation_energy_eV": 0.19}}], "lowest_form": {"segregation_energy_eV": {"r²SCAN": -0.16, "PBEsol": -0.15, "RPBE": -0.14}, "agreement": "The methods agree on the sign. In r²SCAN, PBEsol and RPBE the boundary binds the guest. They span 0.02 eV, or 12% of the largest."}, "cohesion": {"method": "The cell is parted at the weakest cut that was found for the clean boundary (others may be as weak) by 13 Å of vacuum, with a dipole correction, and relaxed. The change in the work of separation is the guest's energy on the faces less that in its lowest form at the boundary (Rice and Wang's measure), so a positive one strengthens it and a negative one embrittles it. This is ideal brittle parting, with no plasticity, and it matters only as far as the guest gathers there. r²SCAN relaxed 4 of the potential's forms on the faces.", "lab_check": "This sort passed its lab check, of the sign of a guest's effect on cohesion in metals. Most of those measurements are loose, and the size of the change is unchecked.", "with_the_guest_in_its_lowest_form_on_or_just_under_either_face": {"form": "added, 0.8 Å beyond the outermost plane of a face", "r²SCAN": {"guest_to_neighbours_A": {"Ir": [2.57, 2.57, 2.62, 2.62, 2.78]}, "largest_move_of_the_host_A": 0.07, "guest_Bader_charge_e": 0.5, "change_in_work_function_eV": -0.26, "segregation_energy_eV": -1.22}, "change_in_work_of_separation_eV_per_guest": {"r²SCAN": -1.06, "PBEsol": -1.21, "RPBE": -1.08}, "at_this_coverage": {"r²SCAN": {"J_m2": -0.23, "percent_of_the_clean_work": -4.7}}, "agreement": "The methods agree on the sign. In r²SCAN, PBEsol and RPBE it lowers the work of separation of the boundary. They span 0.15 eV, or 12% of the largest."}, "with_the_guest_left_where_that_cut_finds_it": "That cut misses the guest, which stays 3.0 Å under a face."}, "structure": {"about": "The lowest form at the boundary, relaxed in r²SCAN, in Å, from the guest outwards. The boundary is normal to z.", "cell": [[5.438, 6.66, 0.0], [-5.438, 6.66, 0.0], [0.0, 0.0, 25.569]], "atoms": "Zn 0.00 0.00 0.00; Ir 1.35 0.01 2.32; Ir -1.36 0.01 2.32; Ir 0.00 -2.23 -1.51; Ir 1.36 2.22 -0.68; Ir -1.36 2.22 -0.68; Ir 1.37 -0.02 -2.33; Ir -1.37 -0.02 -2.33; Ir -2.75 0.01 0.01; Ir 2.75 0.01 0.01; Ir 1.36 -2.24 0.86; Ir -1.37 -2.23 0.86; Ir 0.00 2.25 1.70; Ir 0.00 2.21 -3.03; Ir 2.71 -2.21 -1.51; Ir -2.71 -2.21 -1.51; Ir 0.00 -2.16 3.15; Ir 2.71 2.23 1.69; Ir -2.71 2.23 1.69; Ir 0.00 1.17 4.23; Ir -2.72 2.22 -3.04; Ir 2.72 2.22 -3.04; Ir -1.36 -2.23 -3.86; Ir 1.36 -2.23 -3.86; Ir 0.00 4.43 -1.51; Ir 0.00 -0.01 -4.68; Ir 1.36 -4.44 -0.69; Ir -1.36 -4.44 -0.69; Ir 4.07 -0.01 2.34; Ir -4.07 -0.01 2.34; Ir 4.08 -0.01 -2.33; Ir -4.08 -0.01 -2.33; Ir 2.72 -2.17 3.16; Ir -2.72 -2.17 3.16; Ir 1.36 4.43 0.87; Ir -1.36 4.43 0.87; Ir 0.00 -4.42 1.69; Ir 2.71 1.16 4.24; Ir -2.72 1.16 4.24; Ir 0.00 -4.45 -3.05; Ir -2.72 -0.02 -4.69; Ir 2.72 -0.02 -4.69; Ir 0.00 4.50 3.16; Ir 0.00 -1.09 5.71; Ir -1.36 2.20 -5.38; Ir 1.36 2.20 -5.38; Ir -1.36 4.43 -3.86; Ir 1.36 4.43 -3.86; Ir 1.36 -3.33 5.07; Ir -1.36 -3.33 5.07; Ir 1.36 3.33 5.08; Ir -1.36 3.33 5.08; Ir -2.72 -1.09 5.71; Ir 2.72 -1.09 5.71; Ir 0.00 -2.23 -6.24; Ir 0.00 -6.66 0.01; Ir 1.36 1.10 6.54; Ir -1.36 1.10 6.54; Ir 0.00 -5.49 4.24; Ir -1.36 -4.46 -5.38; Ir 1.36 -4.46 -5.38; Ir -2.72 -2.23 -6.24; Ir 2.72 -2.23 -6.24; Ir -1.36 -0.03 -7.07; Ir 1.36 -0.03 -7.07; Ir 0.00 4.43 -6.24; Ir 4.08 1.10 6.54; Ir -4.08 1.11 6.54; Ir 0.00 5.57 5.71; Ir 0.00 2.20 -7.71; Ir 0.00 -3.33 7.40; Ir 0.00 3.33 7.40; Ir 0.00 6.65 -4.68; Ir -4.07 -0.03 -7.05; Ir 4.08 -0.03 -7.05; Ir 1.36 -1.11 8.10; Ir -1.36 -1.11 8.10; Ir -2.72 2.20 -7.71; Ir 2.72 2.20 -7.71; Ir -2.72 -3.33 7.40; Ir 2.72 -3.33 7.40; Ir 0.00 -4.46 -7.71; Ir -1.36 -2.29 -8.54; Ir 1.36 -2.29 -8.54; Ir 0.00 1.10 8.92; Ir 4.08 -1.11 8.10; Ir -4.08 -1.11 8.10; Ir -2.72 1.10 8.92; Ir 2.72 1.10 8.92; Ir -1.36 4.37 -8.54; Ir 1.36 4.37 -8.54; Ir -1.36 1.04 -9.62; Ir 1.36 1.04 -9.62; Ir -1.36 3.31 9.74; Ir 1.36 3.31 9.74; Ir 1.36 -3.35 9.74; Ir -1.36 -3.35 9.74; Ir -4.08 1.04 -9.62; Ir 4.08 1.04 -9.62; Ir 0.00 -5.56 8.92; Ir 0.00 -1.11 10.45; Ir 0.00 -1.13 -10.45; Ir -2.72 -1.11 10.45; Ir 2.72 -1.11 10.45; Ir -2.72 -1.13 -10.45; Ir 2.72 -1.13 -10.45; Ir -1.36 1.10 11.27; Ir 1.36 1.10 11.27; Ir -1.36 3.30 -11.09; Ir 1.36 3.30 -11.09; Ir 1.36 -3.36 -11.09; Ir -1.36 -3.36 -11.09; Ir 0.00 5.53 -10.45; Ir 0.00 5.55 10.45; Ir 0.00 1.10 -11.92; Ir 4.08 1.10 11.27; Ir -4.08 1.10 11.27; Ir -2.72 1.10 -11.92; Ir 2.72 1.10 -11.92; Ir 0.00 3.31 12.09; Ir 0.00 -3.35 12.09; Ir -2.72 3.31 12.09; Ir 2.72 3.31 12.09; Ir -1.36 -1.13 -12.78; Ir 1.36 -1.13 -12.78; Ir 0.00 -5.56 -11.92; Ir -4.08 -1.13 -12.78; Ir 4.08 -1.13 -12.78"}, "run_times": ["relaxations with the learned potential PET-MAD, which propose the guest's sites, 3 runs (108 to 128 atoms): 73 to 186 s each on 16 vCPUs (AMD EPYC, Intel Xeon).", "r²SCAN relaxation, 3 runs (108 to 109 atoms): 135 to 314 s each on 8 vCPUs (AMD EPYC).", "r²SCAN single point, with a search for lower electronic states, in the DFT code, 6 runs (108 to 128 atoms): 302 to 1,421 s each on 16 vCPUs (AMD EPYC, Intel Xeon).", "r²SCAN single point, with a search for lower electronic states, in the DFT code, 3 runs (108 to 128 atoms): 38 to 75 s each on one H200.", "PBEsol stresses of the perfect crystal, for its lattice, in the DFT code (1 atoms): 5 s on 16 vCPUs (AMD EPYC).", "PBEsol single point, with a search for lower electronic states, in the DFT code, 2 runs (108 atoms): 139 to 242 s each on 8 vCPUs (AMD EPYC).", "RPBE stresses of the perfect crystal, for its lattice, in the DFT code (1 atoms): 5 s on 16 vCPUs (AMD EPYC).", "RPBE single point, with a search for lower electronic states, in the DFT code, 2 runs (108 atoms): 145 to 286 s each on 8 vCPUs (AMD EPYC).", "r²SCAN relaxation (128 atoms): 15 s on one H200.", "r²SCAN relaxation, 7 runs (128 atoms): 196 to 1,137 s each on 16 vCPUs (AMD EPYC, Intel Xeon, Intel Xeon 6975P-C).", "PBEsol single point, with a search for lower electronic states, in the DFT code (128 atoms): 413 s on 16 vCPUs (Intel Xeon).", "PBEsol single point, with a search for lower electronic states, in the DFT code, 2 runs (128 atoms): 24 to 28 s each on one H200.", "RPBE single point, with a search for lower electronic states, in the DFT code (128 atoms): 369 s on 16 vCPUs (AMD EPYC).", "RPBE single point, with a search for lower electronic states, in the DFT code, 2 runs (128 atoms): 25 to 26 s each on one H200.", "r²SCAN relaxation, 5 runs (128 to 129 atoms): 15 to 24 s each on one H100.", "r²SCAN single point, with a search for lower electronic states, in the DFT code, 3 runs (128 to 129 atoms): 89 to 107 s each on one H100.", "PBEsol single point, with a search for lower electronic states, in the DFT code, 2 runs (128 to 129 atoms): 28 to 35 s each on one H100.", "RPBE single point, with a search for lower electronic states, in the DFT code, 2 runs (128 to 129 atoms): 29 to 38 s each on one H100."]}